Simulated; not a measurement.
{"series": "Selective deposition: each precursor on a layer of SiMe(NMe₂)₃ [tris(dimethylamino)(methyl)silane] on amorphous SiO₂ with 4.1 OH per nm²", "what_changes": "the precursor", "about": "These values are gathered from the members' own records, and the series may have further members that aren't given here. A pair of members is compared in the methods that have both. The methods disagree on it if two put it in opposite orders, each by more than any stated margin, and it's otherwise too close to tell if one is within that margin. Signs are counted likewise. A percentage is null where the mean size is within the margin. Agreement between methods doesn't show that they're right.", "quantities": [{"quantity": "the whole precursor's adsorption energy on the full layer, in eV", "methods_and_checks": ["Plane-wave PAW DFT on slabs in the DFT code. Learned potentials proposed the structures, r²SCAN+rVV10 converged them, and any other method is a single point on those. Energies have no zero-point terms. Each member has the fastest of its searched reactions, by transition-state theory at 250 °C and 10 Pa, so the sort can change along the series. A product can fall back until its by-product leaves, or until a further step uses it up, which is assumed to take a second. An H atom that splits off an arriving molecule on a metal is assumed not to return. The layer is one packing in a small periodic cell, on an ideal slab, and a missing molecule repeats in every cell. A real layer has a range of gaps, and boundaries and dirt, and can spread aside to make room. A co-reactant can also change it, as by hydrolysing a silane's remaining ligands. So these numbers don't say whether a real film grows. No barrier in a layer has been checked against a measurement. Forty cases on layers were searched again, from another seed and with twice the effort. In r²SCAN+rVV10, 76 bound states moved by 0.06 eV on average (5% of the binding), and three were lower by 0.2 to 0.9 eV. 126 reactions' tops moved by 0.15 eV (13% of their mean distance from the gas's level): 12 were lower by 0.2 to 1.3 eV, and 14 higher by 0.2 to 1.0. So the fastest rate at 250 °C moved over a hundredfold on 17 of 75 faces. Both searches share their potentials and their rules for sites, and can miss the same path. These are calculated steps on ideal slabs, and no forecast of whether or where a film grows, even where the methods agree. A rule that we built on such steps called 22 of 50 published cases of selective deposition rightly (44%), where always saying “no selectivity” gets 25."], "members": [{"member": "Hf(NMe₂)₄ [tetrakis(dimethylamido)hafnium]", "r²SCAN+rVV10": -0.95, "rev-vdW-DF2": -0.82, "optB88-vdW": -1.23, "HSE06-D3(BJ)": -0.99, "ωB97M-V": -1.05}, {"member": "HfCl₄ [hafnium tetrachloride]", "r²SCAN+rVV10": -0.85, "rev-vdW-DF2": -0.62, "optB88-vdW": -0.9, "HSE06-D3(BJ)": -0.88, "ωB97M-V": -0.95}, {"member": "MoCl₅ [molybdenum pentachloride]", "note": "It's held by a transfer of charge, with no bond, and so this depends on its coverage.", "r²SCAN+rVV10": -0.86, "rev-vdW-DF2": -0.71, "optB88-vdW": -0.98, "HSE06-D3(BJ)": -0.73}, {"member": "MoO₂Cl₂ [dichlorodioxomolybdenum]", "r²SCAN+rVV10": -0.64, "rev-vdW-DF2": -0.49, "optB88-vdW": -0.73, "HSE06-D3(BJ)": -0.71}, {"member": "Ru(EtCp)₂ [bis(ethylcyclopentadienyl)ruthenium]", "r²SCAN+rVV10": -0.9, "rev-vdW-DF2": -0.81, "optB88-vdW": -1.17, "HSE06-D3(BJ)": -0.96, "ωB97M-V": -1.02}, {"member": "Ru(tmm)(CO)₃ [tricarbonyl(trimethylenemethane)ruthenium]", "r²SCAN+rVV10": -0.64, "rev-vdW-DF2": -0.59, "optB88-vdW": -0.84, "HSE06-D3(BJ)": -0.69, "ωB97M-V": -0.69}], "agreement": {"margin": 0.1, "all methods": {"on_each_member's_sign": {"agree": 6, "disagree": 0}, "on_each_pair's_order": {"agree": 5, "disagree": 0, "too_close_to_tell": 10}}, "rev-vdW-DF2 against r²SCAN+rVV10": {"on_each_member's_sign": {"agree": 6, "disagree": 0}, "on_each_pair's_order": {"agree": 7, "disagree": 0, "too_close_to_tell": 8}, "mean_difference": 0.133, "mean_absolute_difference_as_percent_of_the_mean_size": 16.5, "mean_absolute_difference_in_changes_between_members_as_percent_of_their_mean_size": 47.0}, "optB88-vdW against r²SCAN+rVV10": {"on_each_member's_sign": {"agree": 6, "disagree": 0}, "on_each_pair's_order": {"agree": 7, "disagree": 0, "too_close_to_tell": 8}, "mean_difference": -0.168, "mean_absolute_difference_as_percent_of_the_mean_size": 20.9, "mean_absolute_difference_in_changes_between_members_as_percent_of_their_mean_size": 75.6}, "HSE06-D3(BJ) against r²SCAN+rVV10": {"on_each_member's_sign": {"agree": 6, "disagree": 0}, "on_each_pair's_order": {"agree": 6, "disagree": 0, "too_close_to_tell": 9}, "mean_difference": -0.02, "mean_absolute_difference_as_percent_of_the_mean_size": 7.9, "mean_absolute_difference_in_changes_between_members_as_percent_of_their_mean_size": 47.0}, "ωB97M-V against r²SCAN+rVV10": {"on_each_member's_sign": {"agree": 4, "disagree": 0}, "on_each_pair's_order": {"agree": 3, "disagree": 0, "too_close_to_tell": 3}, "mean_difference": -0.0925, "mean_absolute_difference_as_percent_of_the_mean_size": 11.1, "mean_absolute_difference_in_changes_between_members_as_percent_of_their_mean_size": 21.4}}}, {"quantity": "the energy of the fastest reaction's top on the full layer, from the reactants, in eV", "methods_and_checks": ["Plane-wave PAW DFT on slabs in the DFT code. Learned potentials proposed the structures, r²SCAN+rVV10 converged them, and any other method is a single point on those. Energies have no zero-point terms. Each member has the fastest of its searched reactions, by transition-state theory at 250 °C and 10 Pa, so the sort can change along the series. A product can fall back until its by-product leaves, or until a further step uses it up, which is assumed to take a second. An H atom that splits off an arriving molecule on a metal is assumed not to return. The layer is one packing in a small periodic cell, on an ideal slab, and a missing molecule repeats in every cell. A real layer has a range of gaps, and boundaries and dirt, and can spread aside to make room. A co-reactant can also change it, as by hydrolysing a silane's remaining ligands. So these numbers don't say whether a real film grows. No barrier in a layer has been checked against a measurement. Forty cases on layers were searched again, from another seed and with twice the effort. In r²SCAN+rVV10, 76 bound states moved by 0.06 eV on average (5% of the binding), and three were lower by 0.2 to 0.9 eV. 126 reactions' tops moved by 0.15 eV (13% of their mean distance from the gas's level): 12 were lower by 0.2 to 1.3 eV, and 14 higher by 0.2 to 1.0. So the fastest rate at 250 °C moved over a hundredfold on 17 of 75 faces. Both searches share their potentials and their rules for sites, and can miss the same path. These are calculated steps on ideal slabs, and no forecast of whether or where a film grows, even where the methods agree. A rule that we built on such steps called 22 of 50 published cases of selective deposition rightly (44%), where always saying “no selectivity” gets 25."], "members": [{"member": "Hf(NMe₂)₄ [tetrakis(dimethylamido)hafnium]", "note": "O–H* + Hf(NMe₂)₄ → O–Hf(NMe₂)₃* + HNMe₂.", "r²SCAN+rVV10": -0.46, "rev-vdW-DF2": -0.24, "optB88-vdW": -0.69, "HSE06-D3(BJ)": -0.43, "ωB97M-V": -0.61}, {"member": "HfCl₄ [hafnium tetrachloride]", "note": "O–H* + HfCl₄ → O–HfCl₃* + HCl.", "r²SCAN+rVV10": -0.1, "rev-vdW-DF2": 0.12, "optB88-vdW": -0.2, "HSE06-D3(BJ)": -0.15, "ωB97M-V": -0.24}, {"member": "MoCl₅ [molybdenum pentachloride]", "note": "O–H* + MoCl₅ → O–MoCl₄* + HCl. Its top is a constrained structure, and no saddle.", "r²SCAN+rVV10": -0.16, "rev-vdW-DF2": 0.01, "optB88-vdW": -0.31, "HSE06-D3(BJ)": -0.11}, {"member": "MoO₂Cl₂ [dichlorodioxomolybdenum]", "note": "O–H* + MoO₂Cl₂ → O–MoO₂Cl* + HCl.", "r²SCAN+rVV10": 0.01, "rev-vdW-DF2": 0.18, "optB88-vdW": -0.04, "HSE06-D3(BJ)": -0.01}, {"member": "Ru(EtCp)₂ [bis(ethylcyclopentadienyl)ruthenium]", "note": "O–H* + Ru(EtCp)₂ → O–Ru(EtCp)* + EtCpH.", "r²SCAN+rVV10": 1.55, "rev-vdW-DF2": 1.7, "optB88-vdW": 1.25, "HSE06-D3(BJ)": 1.8, "ωB97M-V": 1.69}, {"member": "Ru(tmm)(CO)₃ [tricarbonyl(trimethylenemethane)ruthenium]", "note": "O–H* + Ru(tmm)(CO)₃ → O–Ru(CO)₃(tmm·H)*. Its top is a constrained structure, and no saddle.", "r²SCAN+rVV10": 0.87, "rev-vdW-DF2": 0.92, "optB88-vdW": 0.59, "HSE06-D3(BJ)": 0.95, "ωB97M-V": 0.95}], "agreement": {"margin": 0.1, "all methods": {"on_each_member's_sign": {"agree": 3, "disagree": 1, "too_close_to_tell": 2}, "on_each_pair's_order": {"agree": 12, "disagree": 0, "too_close_to_tell": 3}}, "rev-vdW-DF2 against r²SCAN+rVV10": {"on_each_member's_sign": {"agree": 3, "disagree": 0, "too_close_to_tell": 3}, "on_each_pair's_order": {"agree": 13, "disagree": 0, "too_close_to_tell": 2}, "mean_difference": 0.163, "mean_absolute_difference_as_percent_of_the_mean_size": 31.1, "mean_absolute_difference_in_changes_between_members_as_percent_of_their_mean_size": 8.0}, "optB88-vdW against r²SCAN+rVV10": {"on_each_member's_sign": {"agree": 4, "disagree": 0, "too_close_to_tell": 2}, "on_each_pair's_order": {"agree": 14, "disagree": 0, "too_close_to_tell": 1}, "mean_difference": -0.185, "mean_absolute_difference_as_percent_of_the_mean_size": 35.2, "mean_absolute_difference_in_changes_between_members_as_percent_of_their_mean_size": 14.1}, "HSE06-D3(BJ) against r²SCAN+rVV10": {"on_each_member's_sign": {"agree": 4, "disagree": 0, "too_close_to_tell": 2}, "on_each_pair's_order": {"agree": 13, "disagree": 0, "too_close_to_tell": 2}, "mean_difference": 0.0567, "mean_absolute_difference_as_percent_of_the_mean_size": 15.2, "mean_absolute_difference_in_changes_between_members_as_percent_of_their_mean_size": 13.7}, "ωB97M-V against r²SCAN+rVV10": {"on_each_member's_sign": {"agree": 3, "disagree": 0, "too_close_to_tell": 1}, "on_each_pair's_order": {"agree": 6, "disagree": 0}, "mean_difference": -0.0175, "mean_absolute_difference_as_percent_of_the_mean_size": 17.1, "mean_absolute_difference_in_changes_between_members_as_percent_of_their_mean_size": 15.6}}}, {"quantity": "the whole precursor's adsorption energy on the layer with one molecule missing, in eV", "methods_and_checks": ["Plane-wave PAW DFT on slabs in the DFT code. Learned potentials proposed the structures, r²SCAN+rVV10 converged them, and any other method is a single point on those. Energies have no zero-point terms. Each member has the fastest of its searched reactions, by transition-state theory at 250 °C and 10 Pa, so the sort can change along the series. A product can fall back until its by-product leaves, or until a further step uses it up, which is assumed to take a second. An H atom that splits off an arriving molecule on a metal is assumed not to return. The layer is one packing in a small periodic cell, on an ideal slab, and a missing molecule repeats in every cell. A real layer has a range of gaps, and boundaries and dirt, and can spread aside to make room. A co-reactant can also change it, as by hydrolysing a silane's remaining ligands. So these numbers don't say whether a real film grows. No barrier in a layer has been checked against a measurement. Forty cases on layers were searched again, from another seed and with twice the effort. In r²SCAN+rVV10, 76 bound states moved by 0.06 eV on average (5% of the binding), and three were lower by 0.2 to 0.9 eV. 126 reactions' tops moved by 0.15 eV (13% of their mean distance from the gas's level): 12 were lower by 0.2 to 1.3 eV, and 14 higher by 0.2 to 1.0. So the fastest rate at 250 °C moved over a hundredfold on 17 of 75 faces. Both searches share their potentials and their rules for sites, and can miss the same path. These are calculated steps on ideal slabs, and no forecast of whether or where a film grows, even where the methods agree. A rule that we built on such steps called 22 of 50 published cases of selective deposition rightly (44%), where always saying “no selectivity” gets 25."], "members": [{"member": "Hf(NMe₂)₄ [tetrakis(dimethylamido)hafnium]", "r²SCAN+rVV10": -1.25, "rev-vdW-DF2": -1.13, "optB88-vdW": -1.58, "HSE06-D3(BJ)": -1.33, "ωB97M-V": -1.26}, {"member": "HfCl₄ [hafnium tetrachloride]", "r²SCAN+rVV10": -1.48, "rev-vdW-DF2": -1.19, "optB88-vdW": -1.46, "HSE06-D3(BJ)": -1.54, "ωB97M-V": -1.58}, {"member": "MoCl₅ [molybdenum pentachloride]", "r²SCAN+rVV10": -1.32, "rev-vdW-DF2": -1.12, "optB88-vdW": -1.46, "HSE06-D3(BJ)": -1.32}, {"member": "MoO₂Cl₂ [dichlorodioxomolybdenum]", "r²SCAN+rVV10": -0.91, "rev-vdW-DF2": -0.67, "optB88-vdW": -0.9, "HSE06-D3(BJ)": -0.97}, {"member": "Ru(EtCp)₂ [bis(ethylcyclopentadienyl)ruthenium]", "r²SCAN+rVV10": -1.16, "rev-vdW-DF2": -1.07, "optB88-vdW": -1.45, "HSE06-D3(BJ)": -1.25, "ωB97M-V": -1.25}, {"member": "Ru(tmm)(CO)₃ [tricarbonyl(trimethylenemethane)ruthenium]", "r²SCAN+rVV10": -0.8, "rev-vdW-DF2": -0.69, "optB88-vdW": -0.99, "HSE06-D3(BJ)": -0.85, "ωB97M-V": -0.85}], "agreement": {"margin": 0.1, "all methods": {"on_each_member's_sign": {"agree": 6, "disagree": 0}, "on_each_pair's_order": {"agree": 8, "disagree": 1, "too_close_to_tell": 6}}, "rev-vdW-DF2 against r²SCAN+rVV10": {"on_each_member's_sign": {"agree": 6, "disagree": 0}, "on_each_pair's_order": {"agree": 9, "disagree": 0, "too_close_to_tell": 6}, "mean_difference": 0.175, "mean_absolute_difference_as_percent_of_the_mean_size": 15.2, "mean_absolute_difference_in_changes_between_members_as_percent_of_their_mean_size": 31.1}, "optB88-vdW against r²SCAN+rVV10": {"on_each_member's_sign": {"agree": 6, "disagree": 0}, "on_each_pair's_order": {"agree": 8, "disagree": 1, "too_close_to_tell": 6}, "mean_difference": -0.153, "mean_absolute_difference_as_percent_of_the_mean_size": 14.2, "mean_absolute_difference_in_changes_between_members_as_percent_of_their_mean_size": 57.2}, "HSE06-D3(BJ) against r²SCAN+rVV10": {"on_each_member's_sign": {"agree": 6, "disagree": 0}, "on_each_pair's_order": {"agree": 12, "disagree": 0, "too_close_to_tell": 3}, "mean_difference": -0.0567, "mean_absolute_difference_as_percent_of_the_mean_size": 4.9, "mean_absolute_difference_in_changes_between_members_as_percent_of_their_mean_size": 11.4}, "ωB97M-V against r²SCAN+rVV10": {"on_each_member's_sign": {"agree": 4, "disagree": 0}, "on_each_pair's_order": {"agree": 5, "disagree": 0, "too_close_to_tell": 1}, "mean_difference": -0.0625, "mean_absolute_difference_as_percent_of_the_mean_size": 5.3, "mean_absolute_difference_in_changes_between_members_as_percent_of_their_mean_size": 14.6}}}, {"quantity": "the energy of the fastest reaction's top on the layer with one molecule missing, from the reactants, in eV", "methods_and_checks": ["Plane-wave PAW DFT on slabs in the DFT code. Learned potentials proposed the structures, r²SCAN+rVV10 converged them, and any other method is a single point on those. Energies have no zero-point terms. Each member has the fastest of its searched reactions, by transition-state theory at 250 °C and 10 Pa, so the sort can change along the series. A product can fall back until its by-product leaves, or until a further step uses it up, which is assumed to take a second. An H atom that splits off an arriving molecule on a metal is assumed not to return. The layer is one packing in a small periodic cell, on an ideal slab, and a missing molecule repeats in every cell. A real layer has a range of gaps, and boundaries and dirt, and can spread aside to make room. A co-reactant can also change it, as by hydrolysing a silane's remaining ligands. So these numbers don't say whether a real film grows. No barrier in a layer has been checked against a measurement. Forty cases on layers were searched again, from another seed and with twice the effort. In r²SCAN+rVV10, 76 bound states moved by 0.06 eV on average (5% of the binding), and three were lower by 0.2 to 0.9 eV. 126 reactions' tops moved by 0.15 eV (13% of their mean distance from the gas's level): 12 were lower by 0.2 to 1.3 eV, and 14 higher by 0.2 to 1.0. So the fastest rate at 250 °C moved over a hundredfold on 17 of 75 faces. Both searches share their potentials and their rules for sites, and can miss the same path. These are calculated steps on ideal slabs, and no forecast of whether or where a film grows, even where the methods agree. A rule that we built on such steps called 22 of 50 published cases of selective deposition rightly (44%), where always saying “no selectivity” gets 25."], "members": [{"member": "Hf(NMe₂)₄ [tetrakis(dimethylamido)hafnium]", "note": "O–H* + Hf(NMe₂)₄ → O–Hf(NMe₂)₃* + HNMe₂, where the product has changes beyond this equation (1 more N–H bond formed with the surface's H). It's taken to have no barrier, which DFT didn't test. Somewhere on its path other bonds changed too, or an inhibitor was pushed up."}, {"member": "HfCl₄ [hafnium tetrachloride]", "note": "O–H* + HfCl₄ → O–HfCl₃* + HCl.", "r²SCAN+rVV10": -0.88, "rev-vdW-DF2": -0.6, "optB88-vdW": -0.86, "HSE06-D3(BJ)": -0.9, "ωB97M-V": -0.85}, {"member": "MoCl₅ [molybdenum pentachloride]", "note": "O–H* + MoCl₅ → O–MoCl₄* + HCl.", "r²SCAN+rVV10": -0.5, "rev-vdW-DF2": -0.4, "optB88-vdW": -0.73, "HSE06-D3(BJ)": -0.56}, {"member": "MoO₂Cl₂ [dichlorodioxomolybdenum]", "note": "O–H* + MoO₂Cl₂ → O–MoO₂Cl* + HCl.", "r²SCAN+rVV10": -0.18, "rev-vdW-DF2": 0.03, "optB88-vdW": -0.18, "HSE06-D3(BJ)": -0.2}, {"member": "Ru(EtCp)₂ [bis(ethylcyclopentadienyl)ruthenium]", "note": "O–H* + Ru(EtCp)₂ → O–Ru(EtCp)* + EtCpH.", "r²SCAN+rVV10": 0.94, "rev-vdW-DF2": 1.04, "optB88-vdW": 0.55, "HSE06-D3(BJ)": 1.06, "ωB97M-V": 1.1}, {"member": "Ru(tmm)(CO)₃ [tricarbonyl(trimethylenemethane)ruthenium]", "note": "O–H* + Ru(tmm)(CO)₃ → O–Ru(CO)₃(tmm·H)*.", "r²SCAN+rVV10": 0.3, "rev-vdW-DF2": 0.36, "optB88-vdW": 0.04, "HSE06-D3(BJ)": 0.31, "ωB97M-V": 0.31}], "agreement": {"margin": 0.1, "all methods": {"on_each_member's_sign": {"agree": 3, "disagree": 0, "too_close_to_tell": 2}, "on_each_pair's_order": {"agree": 10, "disagree": 0}}, "rev-vdW-DF2 against r²SCAN+rVV10": {"on_each_member's_sign": {"agree": 4, "disagree": 0, "too_close_to_tell": 1}, "on_each_pair's_order": {"agree": 10, "disagree": 0}, "mean_difference": 0.15, "mean_absolute_difference_as_percent_of_the_mean_size": 26.8, "mean_absolute_difference_in_changes_between_members_as_percent_of_their_mean_size": 12.4}, "optB88-vdW against r²SCAN+rVV10": {"on_each_member's_sign": {"agree": 4, "disagree": 0, "too_close_to_tell": 1}, "on_each_pair's_order": {"agree": 10, "disagree": 0}, "mean_difference": -0.172, "mean_absolute_difference_as_percent_of_the_mean_size": 32.1, "mean_absolute_difference_in_changes_between_members_as_percent_of_their_mean_size": 24.3}, "HSE06-D3(BJ) against r²SCAN+rVV10": {"on_each_member's_sign": {"agree": 5, "disagree": 0}, "on_each_pair's_order": {"agree": 10, "disagree": 0}, "mean_difference": 0.006, "mean_absolute_difference_as_percent_of_the_mean_size": 8.2, "mean_absolute_difference_in_changes_between_members_as_percent_of_their_mean_size": 8.8}, "ωB97M-V against r²SCAN+rVV10": {"on_each_member's_sign": {"agree": 3, "disagree": 0}, "on_each_pair's_order": {"agree": 3, "disagree": 0}, "mean_difference": 0.0667, "mean_absolute_difference_as_percent_of_the_mean_size": 9.4, "mean_absolute_difference_in_changes_between_members_as_percent_of_their_mean_size": 8.2}}}]}